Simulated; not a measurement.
{"formula": "Tl2Ba4O6(CO3)", "space_group": "Cm", "property": "orbital make-up of the electronic states", "method": {"name": "r²SCAN, with Löwdin's projections of the states", "program": "our DFT code", "known_error": "In our tests on 61 crystals, our DFT code and VASP agreed within 0.05 eV on a centre and 1 point on a share nine times in ten, but another choice of orbitals often changes a share by 10 to 60% of itself, and typically moves a centre by 0.1 eV, or by 0.3 for an early metal's d and 0.7 for a metal's p."}, "notes": ["Our DFT code projects the states on free atoms' orbitals, made orthogonal by Löwdin's method, and our own script averages over energy, so counts and shares are approximate.", "A shell's centre is the mean energy of the middle 80% of its filled states, over all its element's atoms, and its marks are the means around their 10% and 90% points. Its count includes its share of the bonds, so a formally empty shell has one too.", "What a shell has below the lowest energy that is counted, as in the 2s bands of N, O and F, is left out, so its count can be short.", "Energies are from the valence-band top, and states are counted down to −12 eV, or −17 for Tl 6s and Ba 5p. A shell may have gaps between its marks, so its centre is a mean and needn't be a level. Weight in a distant band can pull a mark far out, and the centre too.", "The shares of the highest filled and the lowest empty state are means over any states that are degenerate with them. Those within 0.3 eV can differ, since a flatter band nearby can outweigh that state.", "The rest of the states lies in shells that aren't named, such as most elements' outer s, or in no orbital, as between the atoms. Most metals' empty p shells aren't projected on, so their neighbours' counts and shares take in part of that weight.", "The empty d shell of Ba is projected on for the shares, and not for the counts.", "The d shell of Ba is wide enough to take in part of the neighbours' states, so its weight in the filled states can be too high.", "These states are calculated without spin–orbit coupling, which would split Ba 5p and Tl 6p.", "The remaining notes are on the crystal's structure and ground state.", "The gap in r²SCAN is typically 20 to 30% too narrow, by our tests."], "caution": "The crystal's structure or ground state is in some doubt; see the notes after the results.", "values": {"filled_shells": {"Tl 6s": {"electrons_per_atom": 0.9, "centre_eV": -4.92, "lower_mark_eV": -6.2, "upper_mark_eV": -4.4}, "Tl 6p": {"electrons_per_atom": 0.8, "centre_eV": -2.26, "lower_mark_eV": -5.8, "upper_mark_eV": -1.1}, "Ba 5p": {"electrons_per_atom": 5.9, "centre_eV": -11.0, "lower_mark_eV": -11.5, "upper_mark_eV": -9.7}, "C 2p": {"electrons_per_atom": 1.4, "centre_eV": -6.52, "lower_mark_eV": -7.2, "upper_mark_eV": -6.4}, "O 2p": {"electrons_per_atom": 5.1, "centre_eV": -2.09, "lower_mark_eV": -6.6, "upper_mark_eV": -0.6}}, "shares_within_0.3_eV_of_the_valence_band_top_percent": {"O 2p": 90, "Ba 5d": 1, "Tl 6p": 1, "the rest": 8}, "shares_within_0.3_eV_of_the_conduction_band_bottom_percent": {"O 2p": 42, "Tl 6s": 23, "Tl 6p": 2, "Ba 5d": 1, "the rest": 32}, "shares_of_the_highest_filled_state_percent": {"O 2p": 91, "the rest": 8}, "shares_of_the_lowest_empty_state_percent": {"O 2p": 39, "Tl 6s": 22, "Ba 5d": 1, "the rest": 38}}, "structure": {"cell": {"a": 7.526, "b": 19.303, "c": 5.365, "beta": 134.35}, "sites": [["Tl", "4b", 0, 0.2482, 0], ["Ba", "4b", 0.0263, 0.1122, 0.5547], ["Ba", "4b", 0.0289, 0.3879, 0.5618], ["C", "2a", 0.5743, 0, 0.0665], ["O", "2a", 0.3421, 0, 0.7799], ["O", "2a", 0.6472, 0, 0.3669], ["O", "2a", 0.7393, 0, 0.0528], ["O", "4b", 0.0348, 0.1404, 0.069], ["O", "4b", 0.0364, 0.3548, 0.075], ["O", "4b", 0.0682, 0.2503, 0.6332]], "relaxed_in": "r²SCAN", "starting_structure": "a guess, made by putting other elements into another crystal's structure, and relaxing or resizing it with learned potentials"}, "ground_state": {"method": "r²SCAN", "program": "our DFT code", "energy_above_hull_meV_per_atom": 0, "magnetic_order": "none"}, "notes_on_the_results": {"notes": ["The highest energy at which Ba 5p holds most of the states is −10.48 eV, and the next band begins 0.15 eV above that.", "The remaining notes are on the crystal's structure and ground state.", "The crystal's relaxation moved far from the starting structure."]}, "run_times": {"this_property": ["Our DFT code, r²SCAN single point with density of states, 2 runs (16 atoms, 5×5×5 k-mesh, 11×11×11 k-mesh for the density of states): 2.1 min each on 16 vCPUs (Intel Xeon).", "Of these, the runs added for the analysis of the shells (methods run: r²SCAN) used 33 vCPU-minutes.", "Of these, the runs added for the analysis of the band edges (methods run: r²SCAN) used 34 vCPU-minutes.", "A calculation may also rest on runs that weren't added for it."]}}